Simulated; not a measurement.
{"reaction": "MoO2F2 + AlCl3 → MoO2ClF + AlCl2F", "what": "Exchange of ligands in the gas: F on Mo changes places with Cl on the Al of AlCl3.", "about": "One reaction of two uncharged molecules in the gas. The first is a precursor for atomic layer or chemical vapour deposition, a fragment of one or the product of its earlier exchanges, and the other a co-reactant, etchant, by-product or radical that it may meet. Such reactions run where doses overlap, and are only analogues of those on a surface. The reaction was listed by rule, so the same pair may react faster in another way, and its molecules may never have been made. Each is taken as a monomer, though some, such as BH3 and many of Al's, dimerise. Formulas show which atoms are joined, and no multiple bonds.", "method": {"program": "PySCF 2.15.1, in Gaussian basis sets with density fitting. Elements beyond Kr have scalar-relativistic core potentials, and lighter ones no relativity.", "search": "The learned potential OrbMol-v2 searched each molecule's shapes, conformers and spins. It sought the path from random guesses with the bonds half made, and by drawing the free molecules together, and followed each saddle down on both sides. Isomers of one complex are taken to interconvert freely.", "structures": "The lowest few forms of each molecule and the lowest path's saddles were relaxed in ωB97X-D3(BJ), in def2-TZVP with def2-SVP on C and H. So were that path's intermediates, and the reactants' complex and the deepest one where the potential binds them by over 34 kJ/mol, in one whole spin. That functional also gave the harmonic vibrations (by finite differences), the dipoles, the Mayer bond orders and the Hirshfeld charges, whose free atoms are spherical, spin-restricted Hartree–Fock ones.", "energies": "Single points on those structures in def2-TZVPD, with no counterpoise correction. ωB97M-V is the main method, and each molecule has the spin that is lowest in it. Open shells are unrestricted, and so is a singlet saddle, pair's complex or molecule with a partly filled d shell, where ωB97X-D3(BJ) finds that lower. Those states were tested for stability only in that functional, from which the others start. The d⁰ molecules of Cr, Ru and Os were tested too, unless a doubt says otherwise, but are taken as open shells only where all four functionals prefer that by 8 kJ/mol or more, since exact exchange favours it. Other singlet molecules are restricted and untested. r²SCAN has no exact exchange, and usually puts barriers too low. Spin–orbit coupling is left out, but for the levels of free O, OH and halogen atoms, which are from separate first-order PBE0 runs in our DFT code.", "CCSD(T)": "On restricted Hartree–Fock orbitals with a frozen core, in def2-TZVPP, plus MP2's change on going to def2-QZVPP. It isn't extrapolated to a complete basis. Transition metals' outer s and p shells, and the d shells of Ga to Br and In to I, are correlated in these valence bases with no counterpoise correction, which overbinds their saddles and complexes (by up to 26 kJ/mol, or 39%, in a few tests in MP2).", "thermal_terms": "Ideal gases at 1 bar, of rigid rotors with unscaled harmonic vibrations, each in one conformer. The entropy of modes under about 100 cm⁻¹ is damped by Grimme's formula. All the methods share these terms.", "rates": "Transition-state theory from the free reactants over each saddle, with Eckart's tunnelling. That is in series with their meeting, as hard spheres 5 Å across, and with the products' parting, by detailed balance with such a meeting (or for a single product, with its falling apart at kT/h). They're forward rates, in the limit of high pressure, with any complex in a steady state. An error of 10 kJ/mol changes one eightfold at 300 °C. The shared entropies' error can be tenfold too, and isn't in the spread."}, "known_errors": ["Against measurements on small molecules, ωB97M-V missed three of our five marks. Its reaction enthalpies are off by 7 kJ/mol on average (8%) in 27 cases with no transition metal, which passed, and by 20 (24%) in 14 with one, which missed. Its 16 rates of abstraction are off threefold on average, which passed. Its 12 other rates are off twentyfold, and their changes between like cases by 106%, which missed. The worst are its only two of transition metals: Ti(NMe2)4 with NH3 is ten million times too slow, for no known reason, and Fe(CO)4 with H2, which changes spin, 20,000 times too fast. Its 20 activation energies are off by 7 kJ/mol (42%), which missed. In that order CCSD(T), which lacks that Ti case, is off by 6%, 16%, elevenfold, eightfold and 21%. Four more cases have no calculated rate. Nearly all the rates are of silanes and germanes, and none is of Mo, W, Ru, Rh or Ir, nor of an exchange between centres, a silylation, an addition to an oxo or a transfer of O.", "In 47 random cases with a rate, most of them small, a separate search from other random starts gave one over ten times higher in 1 (2%), by 300,000 times, and over ten times lower in 2.", "DFT refines only the potential's lowest saddle for a stage, unless that fails. "], "molecules": {"MoO2F2": {"spin": "singlet", "reacting_bonds": ["Mo–F 1.84 Å, order 0.82"], "charges_e": ["Mo +1.10"], "dipole_D": 0.82, "symmetry_number": 2}, "AlCl3": {"spin": "singlet", "reacting_bonds": ["Al–Cl 2.07 Å, order 1.27"], "charges_e": ["Al +0.54"], "dipole_D": 0.0, "symmetry_number": 6}, "MoO2ClF": {"spin": "singlet", "reacting_bonds": ["Mo–Cl 2.24 Å, order 0.99"], "charges_e": ["Mo +0.99"], "dipole_D": 0.95, "symmetry_number": 1}, "AlCl2F": {"spin": "singlet", "reacting_bonds": ["Al–F 1.64 Å, order 1.15"], "charges_e": ["Al +0.64"], "dipole_D": 0.42, "symmetry_number": 2}}, "reaction_enthalpy_at_298_K_kJ_mol": {"ωB97M-V": -21.4, "PW6B95-D3(BJ)": -25.9, "PBE0-D3(BJ)": -23.0, "r²SCAN-D4": -22.4, "CCSD(T)": -33.6, "range": "12.2 kJ/mol, 48% of their mean size", "signs": "agree"}, "of_which_zero_point_kJ_mol": 0.1, "reaction_entropy_at_298_K_J_mol_K": 14.8, "ωB97M-V_reaction_free_energy_at_1_bar_kJ_mol": {"100 °C": -26.9, "200 °C": -28.4, "300 °C": -29.9, "400 °C": -31.4}, "paths": [{"whole_spin": "singlet", "tries": 64, "path": "The lowest found. A lower one may exist.", "stages": [{"no_barrier": "On the potential the free reactants can fall together into an intermediate with both the old and the new bonds with no barrier. ωB97X-D3(BJ) single points at 23 places on that approach, from +0 to -131 kJ/mol over those molecules in their lowest spins, show none over 4 kJ/mol, though one between two of them wouldn't show, and that functional and basis tend to bind more than ωB97M-V does."}, {"no_barrier": "On the potential the free products can fall together into an intermediate with both the old and the new bonds with no barrier. ωB97X-D3(BJ) single points at 18 places on that approach, from +0 to -103 kJ/mol over those molecules in their lowest spins, show none over 4 kJ/mol, though one between two of them wouldn't show, and that functional and basis tend to bind more than ωB97M-V does."}], "lowest_complexes_found": [{"what": "the products' complex", "enthalpy_over_the_free_reactants_at_298_K_kJ_mol": {"ωB97M-V": -128.3, "PW6B95-D3(BJ)": -135.3, "PBE0-D3(BJ)": -128.6, "r²SCAN-D4": -137.9, "range": "9.6 kJ/mol, 7% of their mean size", "signs": "agree"}, "entropy_at_298_K_J_mol_K": -166.0, "parting": ["Mo–F 2.34 Å, order 0.23", "Al–Cl 3.90 Å, order 0.00"], "forming": ["Mo–Cl 2.22 Å, order 1.17", "Al–F 1.73 Å, order 0.78"], "other_bonds_between_the_two": ["O–Al 1.88 Å, order 0.62"], "charge_on_the_first_reactants_atoms_e": 0.04}, {"what": "the reactants' complex", "enthalpy_over_the_free_reactants_at_298_K_kJ_mol": {"ωB97M-V": -99.3, "PW6B95-D3(BJ)": -102.9, "PBE0-D3(BJ)": -101.8, "r²SCAN-D4": -108.4, "range": "9.1 kJ/mol, 9% of their mean size", "signs": "agree"}, "entropy_at_298_K_J_mol_K": -165.0, "parting": ["Mo–F 1.84 Å, order 0.89", "Al–Cl 2.24 Å, order 0.68"], "forming": ["Mo–Cl 2.56 Å, order 0.62", "Al–F 4.18 Å, order 0.00"], "other_bonds_between_the_two": ["O–Al 1.82 Å, order 0.70"], "charge_on_the_first_reactants_atoms_e": 0.07}, {"what": "an intermediate with both the old and the new bonds", "enthalpy_over_the_free_reactants_at_298_K_kJ_mol": {"ωB97M-V": -101.7, "PW6B95-D3(BJ)": -103.9, "PBE0-D3(BJ)": -99.3, "r²SCAN-D4": -102.4, "range": "4.6 kJ/mol, 5% of their mean size", "signs": "agree"}, "entropy_at_298_K_J_mol_K": -151.9, "parting": ["Mo–F 2.14 Å, order 0.29", "Al–Cl 2.24 Å, order 0.68"], "forming": ["Mo–Cl 2.49 Å, order 0.61", "Al–F 1.76 Å, order 0.67"], "charge_on_the_first_reactants_atoms_e": 0.01}]}], "rates": {"no_saddle": "The methods enter only by the reaction's free energy, so their agreement says nothing of the rate's error.", "°C": [100, 200, 300, 400], "log10_rate_constant_cm3_per_molecule_and_s": {"hard spheres": [-9.6, -9.5, -9.5, -9.5]}, "ωB97M-V_log10_chance_per_collision": [0.0, 0.0, 0.0, 0.0], "ωB97M-V_limited_at_300_°C_by": "the reactants' meeting, so this is only a ceiling, and the need to line up can make the real rate far lower"}, "run_times": ["search over shapes, conformers and spins, with the learned potential OrbMol-v2, 4 runs (4 to 5 atoms): 13 to 17 s each on 4 vCPUs (AMD EPYC).", "ωB97X-D3(BJ) relaxations and vibrations, and single points in four functionals, in PySCF, 2 runs (5 atoms): 117 to 132 s each on 8 vCPUs (AMD EPYC).", "ωB97X-D3(BJ) relaxations and vibrations, and single points in four functionals, in PySCF, 2 runs (4 atoms): 68 to 91 s each on 4 vCPUs (AMD EPYC).", "search for a reaction's path, with the learned potential OrbMol-v2 (9 atoms): 143 s on 16 vCPUs (Intel Xeon).", "ωB97X-D3(BJ) single points along a path, in PySCF, 2 runs (9 atoms): 178 to 367 s each on 16 vCPUs (AMD EPYC).", "ωB97X-D3(BJ) relaxation of a complex, its vibrations, and single points in four functionals, in PySCF, 3 runs (9 atoms): 685 to 911 s each on 16 vCPUs (AMD EPYC).", "CCSD(T) in a triple-zeta basis, and MP2 in that and a quadruple-zeta one, in PySCF, 2 runs (5 atoms): 209 to 257 s each on 8 vCPUs (AMD EPYC).", "CCSD(T) in a triple-zeta basis, and MP2 in that and a quadruple-zeta one, in PySCF, 2 runs (4 atoms): 62 to 81 s each on 4 vCPUs (AMD EPYC)."]}